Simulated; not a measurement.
{"formula": "La2IrAl8", "space_group": "P4/mmm", "property": "orbital make-up of the electronic states", "method": {"name": "r²SCAN, with Löwdin's projections of the states", "program": "our DFT code", "known_error": "In our tests on 61 crystals, our DFT code and VASP agreed within 0.05 eV on a centre and 1 point on a share nine times in ten, but another choice of orbitals often changes a share by 10 to 60% of itself, and typically moves a centre by 0.1 eV, or by 0.3 for an early metal's d and 0.7 for a metal's p."}, "notes": ["Our DFT code projects the states on free atoms' orbitals, made orthogonal by Löwdin's method, and our own script averages over energy, so counts and shares are approximate.", "A shell's centre is the mean energy of the middle 80% of its filled states, over all its element's atoms, and its marks are the means around their 10% and 90% points. Its count includes its share of the bonds, so a formally empty shell has one too.", "Energies are from the Fermi level, and states are counted down to −12 eV, or −17 for La 5d and Al 3p. A shell may have gaps between its marks, so its centre is a mean and needn't be a level. Weight in a distant band can pull a mark far out, and the centre too.", "Densities of states are of both spins, and are converged to about 5%, except beside narrow peaks and in dips. Those at the Fermi level are averaged over about 0.1 eV, so beside a steep edge they take in its tail.", "The rest of the states lies in shells that aren't named, such as most elements' outer s, or in no orbital, as between the atoms. Most metals' empty p shells aren't projected on, so their neighbours' counts and shares take in part of that weight.", "The d shell of La is wide enough to take in part of the neighbours' states, so its weight in the filled states and at the Fermi level can be too high.", "The f shell of La is empty in the free atom, so its count is mixed in from other states, and its weight in the filled states and at the Fermi level depends much on the projection.", "These states are calculated without spin–orbit coupling, which would split Ir 5d."], "structure": {"cell": {"a": 4.386, "c": 11.588}, "sites": [["La", "2g", 0, 0, 0.3053], ["Ir", "1a", 0, 0, 0], ["Al", "2e", 0, 0.5, 0.5], ["Al", "2h", 0.5, 0.5, 0.2987], ["Al", "4i", 0, 0.5, 0.1145]], "relaxed_in": "r²SCAN", "starting_structure": "a guess, made by putting other elements into another crystal's structure, and relaxing or resizing it with learned potentials"}, "values": {"filled_shells": {"La 5d": {"electrons_per_atom": 2.9, "centre_eV": -2.41, "lower_mark_eV": -5.6, "upper_mark_eV": -0.6}, "La 4f": {"electrons_per_atom": 0.1, "centre_eV": -1.55, "lower_mark_eV": -4.1, "upper_mark_eV": -0.2}, "Ir 5d": {"electrons_per_atom": 8.2, "centre_eV": -3.5, "lower_mark_eV": -5.3, "upper_mark_eV": -1.7}, "Al 3p": {"electrons_per_atom": 1.9, "centre_eV": -3.12, "lower_mark_eV": -8.4, "upper_mark_eV": -0.8}}, "states_at_the_fermi_level_per_eV_per_atom": 0.3, "mean_states_per_eV_per_atom_in_ranges_from_the_fermi_level": {"−1.5 to 0 eV": 0.48, "−0.3 to 0 eV": 0.28, "0 to 0.3 eV": 0.32, "0 to 1.5 eV": 0.42}, "shares_at_the_fermi_level_percent": {"Al 3p": 49, "La 5d": 26, "Ir 5d": 7, "La 4f": 6, "the rest": 13}, "states_at_the_fermi_level_per_eV_per_atom_of_its_element": {"La 5d": 0.42, "La 4f": 0.091, "Ir 5d": 0.22, "Al 3p": 0.2}}, "ground_state": {"method": "r²SCAN", "program": "our DFT code", "energy_above_hull_meV_per_atom": 115, "magnetic_order": "none"}, "notes_on_the_results": {"notes": ["Within 1.5 eV of the Fermi level the density of states, per eV and atom and averaged over about 0.1 eV, is highest (0.89) at the lower end of that range. Within 1.5 eV of the Fermi level it is lowest (0.26) at −0.35 eV."]}, "run_times": {"this_property": ["Our DFT code, r²SCAN single point with density of states (11 atoms, 192 k-points, 1,350-point k-mesh for the density of states): 17 s on 16 vCPUs (Intel Xeon)."]}}